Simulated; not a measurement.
{"material": "R-3m Bi(01-12) on F-43m BAs(110)", "family": "metals on semiconductors and insulators", "design": {"substrate": "BAs", "film": "Bi", "fit": 1}, "method": "One abrupt interface between two stoichiometric slabs in vacuum, at 0 K, with the film strained to the substrate. Each crystal was relaxed beforehand in r²SCAN+rVV10 in VASP. The learned potential PET-MAD ranked its faces and endings, and with D3 chose the arrangement, and but for a ferromagnet set the film's thinning and inner displacements and each slab's far face, which DFT holds as they are. r²SCAN+rVV10 in our DFT code (PAW, 480 eV, dipole correction) relaxed up to 6 Å on each side of the interface, and the same atoms of each slab alone, for up to three pairs of endings. The values are those of the pair with the highest work of separation less what its two cuts cost in the potential. Band edges are those of the unstrained bulk crystals in HSE06, plus any spin–orbit shift from r²SCAN in VASP, lined up by the atoms' potentials in each slab's middle, and followed to the interface along any field there.", "check_against_measurements": {"summary": "The barriers were compared with published measurements on 249 pairs, whatever face was measured and with a pair's two barriers related by its measured gap, and were 0.45 eV off for electrons and 0.53 for holes (root mean square), with the largest misses on wide gaps. Their differences between two substrates under one metal beat predicting none, though for electrons only narrowly without the gaps of over 5 eV, but those between two metals on one substrate didn't: they were 0.44 eV off against 0.38, though 70% of those measured at 0.2 eV or more had the right sign. The works were compared with those of 62 pairs, mostly from liquid drops on ceramics or glass and then raised by 28% (the median by which the solid metals' calculated surface energies exceed their liquids' measured surface tensions), and were 0.76 J/m² too high on average, most of all on nitrides, SiC and diamond, and their differences were worse than predicting none (1.04 against 0.54 J/m²). The dipole is unchecked. Where two metals' barriers were calculated to differ by 0.65 eV or more, the measured difference was typically a third of that, so a ranking of metals is the calculation's, and may not hold in real contacts. The 25 electron barriers that were calculated at 0.6 eV or less, with 1.5 eV or more for holes, were 0.5 eV too low on average. About a fifth of the library was added after this comparison: most of its magnets, ordered alloys and semimetals, every crystal of over 24 atoms, and those with Pr, Nd or a noble gas. Eleven electron barriers with those metals, seven of them Cr's, were then 0.77 eV off, or 0.43 without Cr on BN, which was 2.2 eV too low. Three more were stopped unfinished.", "properties": {"electron barrier": {"bar": "missed, with an error in a change of substrate of 0.63 eV, against a bar of 0.40 and 1.31 for predicting no change", "least_change_taken_as_resolved": "0.65 eV"}, "hole barrier": {"bar": "missed, with an error in a change of substrate of 0.80 eV, against a bar of 0.40 and 1.71 for predicting no change", "least_change_taken_as_resolved": "0.8 eV"}}, "failed": {"a barrier's change between two metals on one substrate": "an error of 0.44 eV, against a bar of 0.40 and 0.38 for predicting no change", "work of separation": "an error in a change of 1.04 J/m², against a bar of 0.45 and 0.54 for predicting no change"}}, "warnings": ["Nothing tests whether the two crystals would react, or whether this interface could be grown. Other faces, endings or oxygen contents can give very different values."], "caution": "Some of these results are doubtful; see the notes after them.", "substrate": {"formula": "BAs", "space_group": "F-43m", "lattice_lengths_A": [4.78, 4.78, 4.78], "face": "(110)", "cells_in_the_ending": 1, "outer_planes_before_relaxing": "BAs, BAs at 1.7 Å", "hse06_gap_eV": 1.75, "spin_orbit_coupling_included": true, "bare_ionisation_energy_eV": 5.45, "bare_electron_affinity_eV": 3.69}, "film": {"formula": "Bi", "space_group": "R-3m", "lattice_lengths_A": [4.524, 4.524, 12.052], "face": "(01-12)", "cells_in_the_ending": 1, "outer_planes_before_relaxing": "Bi₂, Bi₂ at 3.4 Å", "bare_work_function_eV": 4.02}, "fit": "3 cells of Bi(01-12) on 4 of BAs(110), with [01-1-1] along [001], in 64.6 Å² and 136 atoms; the film is strained by −0.2% and −0.4% in the plane and +0.3% along its normal", "values": {"electron_barrier_eV": 1.59, "hole_barrier_eV": 0.17, "work_of_separation_J_per_m2": 0.86, "shortest_distance_across_A": 2.43, "interface_dipole_eV": -1.25}, "standard_errors": {"electron_barrier_eV": 0.2, "hole_barrier_eV": 0.2}, "definitions": {"electron_barrier_eV": "The substrate's conduction edge less the Fermi level.", "hole_barrier_eV": "The Fermi level less the substrate's valence edge.", "work_of_separation_J_per_m2": "The energy to part the interface into two relaxed slabs, with the film still strained.", "shortest_distance_across_A": "The shortest distance between an atom of the substrate and one of the film.", "interface_dipole_eV": "How far joining raises the film's levels against the substrate's, from where a common vacuum level puts them.", "standard_errors": "Rough allowances for tied endings, a field in a slab or charge in r²SCAN's bands. They aren't statistical, and leave out the method's own error."}, "search": ["the learned potential PET-MAD, with D3's dispersion, relaxed 32 placings, and has a work of separation of 0.84 J/m² for this one", "BAs ends, before relaxing and in one cell of its face, in BAs, BAs at 1.7 Å", "Bi ends, before relaxing and in one cell of its face, in Bi₂, Bi₂ at 3.4 Å"], "other_endings": [], "bonding": "shortest distance across 2.43 Å (Bi–B, the film's atom first); contacts within 1.17 times their covalent radii and 0.7 Å of both atoms' shortest: Bi–B 6.2 per nm² at 2.43–2.44 Å, Bi–As 4.6 per nm² at 2.81–2.93 Å", "structure": {"cell_A": [[0.0, 4.78, 0.0], [-13.521, 0.0, 0.0], [0.0, 0.0, 48.0]], "symbols": "B As B As B As B As B As B As B As B As B As B As B As B As B As B As B As B As B As B As B As B As B As B As B As B As B As B As B As B As B As B As B As B As B As B As B As B As B As B As B As B As B As B As B As B As B As B As B As B As B As B As B As B As B As B As B As B As Bi Bi Bi Bi Bi Bi Bi Bi Bi Bi Bi Bi Bi Bi Bi Bi Bi Bi Bi Bi Bi Bi Bi Bi", "substrate_atoms": 112, "positions_from_the_learned_potential_A": [[-8.45, 2.12, 7.34], [-10.14, 1.12, 6.81], [-10.14, 4.78, 8.64], [-8.45, 3.61, 8.65], [-8.45, 2.38, 10.36], [-10.14, 1.19, 10.34], [-10.14, 0.0, 12.03], [-8.45, 3.59, 12.03], [-8.45, 2.39, 13.72], [-10.14, 1.2, 13.72], [-10.14, 0.0, 15.41], [-8.45, 3.59, 15.41], [-8.45, 2.39, 17.1], [-10.14, 1.2, 17.1], [-10.14, 4.78, 18.79], [-8.45, 3.59, 18.79], [-8.45, 2.39, 20.48], [-10.14, 1.2, 20.48], [-10.14, 0.0, 22.17], [-8.45, 3.59, 22.17], [-8.45, 2.39, 23.86], [-10.14, 1.2, 23.86], [-10.14, 4.77, 25.56], [-8.45, 3.59, 25.54], [-8.44, 2.38, 27.2], [-10.12, 1.18, 27.28], [-10.1, 4.67, 28.89], [-8.38, 3.54, 28.89], [-5.07, 2.12, 7.34], [-6.76, 1.12, 6.81], [-6.76, 4.78, 8.64], [-5.07, 3.61, 8.65], [-5.07, 2.38, 10.36], [-6.76, 1.19, 10.34], [-6.76, 0.0, 12.03], [-5.07, 3.59, 12.03], [-5.07, 2.39, 13.72], [-6.76, 1.2, 13.72], [-6.76, 0.0, 15.41], [-5.07, 3.59, 15.41], [-5.07, 2.39, 17.1], [-6.76, 1.2, 17.1], [-6.76, 4.78, 18.79], [-5.07, 3.59, 18.79], [-5.07, 2.39, 20.48], [-6.76, 1.2, 20.48], [-6.76, 0.0, 22.17], [-5.07, 3.59, 22.17], [-5.07, 2.39, 23.86], [-6.76, 1.2, 23.86], [-6.76, 0.0, 25.53], [-5.07, 3.6, 25.53], [-5.07, 2.43, 27.22], [-6.75, 1.23, 27.18], [-6.77, 0.03, 28.82], [-5.07, 3.67, 28.93], [-1.69, 2.12, 7.34], [-3.38, 1.12, 6.81], [-3.38, 4.78, 8.64], [-1.69, 3.61, 8.65], [-1.69, 2.38, 10.36], [-3.38, 1.19, 10.34], [-3.38, 0.0, 12.03], [-1.69, 3.59, 12.03], [-1.69, 2.39, 13.72], [-3.38, 1.2, 13.72], [-3.38, 0.0, 15.41], [-1.69, 3.59, 15.41], [-1.69, 2.39, 17.1], [-3.38, 1.2, 17.1], [-3.38, 4.78, 18.79], [-1.69, 3.59, 18.79], [-1.69, 2.39, 20.48], [-3.38, 1.2, 20.48], [-3.38, 0.0, 22.17], [-1.69, 3.59, 22.17], [-1.69, 2.39, 23.86], [-3.38, 1.2, 23.86], [-3.38, 4.78, 25.52], [-1.68, 3.59, 25.53], [-1.71, 2.37, 27.19], [-3.39, 1.22, 27.17], [-3.37, 0.06, 28.84], [-1.78, 3.53, 28.87], [-11.83, 2.12, 7.34], [-0.0, 1.12, 6.81], [-0.0, 4.78, 8.64], [-11.83, 3.61, 8.65], [-11.83, 2.38, 10.36], [-13.52, 1.19, 10.34], [0.0, 0.0, 12.03], [-11.83, 3.59, 12.03], [-11.83, 2.39, 13.72], [0.0, 1.2, 13.72], [0.0, 0.0, 15.41], [-11.83, 3.59, 15.41], [-11.83, 2.39, 17.1], [0.0, 1.2, 17.1], [0.0, 4.78, 18.79], [-11.83, 3.59, 18.79], [-11.83, 2.39, 20.48], [0.0, 1.2, 20.48], [0.0, 0.0, 22.17], [-11.83, 3.59, 22.17], [-11.83, 2.39, 23.86], [0.0, 1.2, 23.86], [-13.52, 4.77, 25.56], [-11.83, 3.56, 25.57], [-11.83, 2.33, 27.27], [-0.03, 1.16, 27.29], [-0.03, 4.66, 28.93], [-11.82, 3.54, 28.94], [-7.08, 3.93, 41.19], [-9.34, 1.17, 41.11], [-9.34, 1.45, 38.05], [-7.08, 3.52, 38.11], [-11.6, 3.87, 34.92], [-9.38, 1.14, 34.69], [-9.72, 0.4, 31.31], [-7.0, 1.54, 30.75], [-11.59, 3.93, 41.19], [-0.32, 1.17, 41.11], [-0.32, 1.45, 38.05], [-11.59, 3.52, 38.11], [-2.58, 3.88, 34.85], [-0.33, 1.1, 34.79], [-0.38, 0.43, 31.31], [-11.8, 2.62, 31.61], [-2.58, 3.93, 41.19], [-4.83, 1.17, 41.11], [-4.83, 1.45, 38.05], [-2.57, 3.52, 38.11], [-7.12, 3.9, 34.79], [-4.81, 1.17, 34.72], [-5.27, 4.12, 32.24], [-3.04, 1.67, 30.7]], "relaxed_positions_A": [[-8.45, 2.12, 7.34], [-10.14, 1.12, 6.81], [-10.14, 4.78, 8.64], [-8.45, 3.61, 8.65], [-8.45, 2.38, 10.36], [-10.14, 1.19, 10.34], [-10.14, 0.0, 12.03], [-8.45, 3.59, 12.03], [-8.45, 2.39, 13.72], [-10.14, 1.2, 13.72], [-10.14, 0.0, 15.41], [-8.45, 3.59, 15.41], [-8.45, 2.39, 17.1], [-10.14, 1.2, 17.1], [-10.14, 4.78, 18.79], [-8.45, 3.59, 18.79], [-8.45, 2.39, 20.48], [-10.14, 1.2, 20.48], [-10.14, 0.0, 22.17], [-8.45, 3.59, 22.17], [-8.45, 2.39, 23.86], [-10.14, 1.2, 23.86], [-10.14, 4.78, 25.58], [-8.45, 3.59, 25.54], [-8.43, 2.39, 27.2], [-10.11, 1.17, 27.3], [-10.1, 4.68, 28.96], [-8.35, 3.55, 28.89], [-5.07, 2.12, 7.34], [-6.76, 1.12, 6.81], [-6.76, 4.78, 8.64], [-5.07, 3.61, 8.65], [-5.07, 2.38, 10.36], [-6.76, 1.19, 10.34], [-6.76, 0.0, 12.03], [-5.07, 3.59, 12.03], [-5.07, 2.39, 13.72], [-6.76, 1.2, 13.72], [-6.76, 0.0, 15.41], [-5.07, 3.59, 15.41], [-5.07, 2.39, 17.1], [-6.76, 1.2, 17.1], [-6.76, 4.78, 18.79], [-5.07, 3.59, 18.79], [-5.07, 2.39, 20.48], [-6.76, 1.2, 20.48], [-6.76, 0.0, 22.17], [-5.07, 3.59, 22.17], [-5.07, 2.39, 23.86], [-6.76, 1.2, 23.86], [-6.75, 0.01, 25.54], [-5.07, 3.6, 25.54], [-5.07, 2.46, 27.25], [-6.74, 1.24, 27.19], [-6.77, 0.08, 28.86], [-5.07, 3.71, 28.97], [-1.69, 2.12, 7.34], [-3.38, 1.12, 6.81], [-3.38, 4.78, 8.64], [-1.69, 3.61, 8.65], [-1.69, 2.38, 10.36], [-3.38, 1.19, 10.34], [-3.38, 0.0, 12.03], [-1.69, 3.59, 12.03], [-1.69, 2.39, 13.72], [-3.38, 1.2, 13.72], [-3.38, 0.0, 15.41], [-1.69, 3.59, 15.41], [-1.69, 2.39, 17.1], [-3.38, 1.2, 17.1], [-3.38, 4.78, 18.79], [-1.69, 3.59, 18.79], [-1.69, 2.39, 20.48], [-3.38, 1.2, 20.48], [-3.38, 0.0, 22.17], [-1.69, 3.59, 22.17], [-1.69, 2.39, 23.86], [-3.38, 1.2, 23.86], [-3.38, 4.79, 25.54], [-1.68, 3.59, 25.54], [-1.7, 2.39, 27.2], [-3.39, 1.24, 27.19], [-3.36, 0.08, 28.86], [-1.78, 3.55, 28.89], [-11.83, 2.12, 7.34], [-0.0, 1.12, 6.81], [-0.0, 4.78, 8.64], [-11.83, 3.61, 8.65], [-11.83, 2.38, 10.36], [-13.52, 1.19, 10.34], [0.0, 0.0, 12.03], [-11.83, 3.59, 12.03], [-11.83, 2.39, 13.72], [0.0, 1.2, 13.72], [0.0, 0.0, 15.41], [-11.83, 3.59, 15.41], [-11.83, 2.39, 17.1], [0.0, 1.2, 17.1], [0.0, 4.78, 18.79], [-11.83, 3.59, 18.79], [-11.83, 2.39, 20.48], [0.0, 1.2, 20.48], [0.0, 0.0, 22.17], [-11.83, 3.59, 22.17], [-11.83, 2.39, 23.86], [0.0, 1.2, 23.86], [-13.51, 4.78, 25.57], [-11.83, 3.56, 25.58], [-11.83, 2.33, 27.29], [-0.02, 1.17, 27.3], [-0.02, 4.68, 28.96], [-11.82, 3.56, 28.95], [-7.18, 3.95, 41.16], [-9.44, 1.19, 41.08], [-9.44, 1.47, 38.03], [-7.18, 3.53, 38.08], [-11.72, 3.84, 34.91], [-9.51, 1.11, 34.76], [-9.78, 0.56, 31.28], [-7.04, 1.65, 30.7], [-11.69, 3.95, 41.16], [-0.42, 1.19, 41.08], [-0.42, 1.47, 38.03], [-11.69, 3.53, 38.08], [-2.74, 3.92, 34.78], [-0.42, 1.1, 34.77], [-0.34, 0.56, 31.29], [-11.82, 2.76, 31.65], [-2.68, 3.95, 41.16], [-4.93, 1.19, 41.08], [-4.93, 1.47, 38.03], [-2.68, 3.53, 38.08], [-7.19, 3.93, 34.76], [-4.96, 1.26, 34.78], [-5.01, 4.04, 32.34], [-3.07, 1.66, 30.7]], "largest_force_eV_per_A": 0.05}, "notes_on_the_results": {"known_limit": "So thin a slab of Bi(01-12) tends to pair its four planes into two bilayers, and then lacks the bulk's interior. Against measurements of liquid metals on crystals with a gap, this method's works of separation did worse than predicting no change. They are those of ideal, clean faces, and can be many times the measured ones, above all on diamond, SiC and nitrides. Our DFT code often warns that a k-mesh, which is shifted off Γ, lacks the crystal's symmetry. For 107 bulk crystals with that warning, the HSE06 gaps were within 0.1 eV of VASP's. Its effect on the slabs is untested.", "warnings": ["Alone, the slab of BAs has states deep in its gap, as a face that isn't fully reconstructed does. Its bare levels, the dipole and the work may therefore be far from a real surface's.", "The Fermi level has reached r²SCAN's own valence band, whose carriers hold it back, so the barriers are less sure. The edges are read just behind the relaxed atoms.", "The interface has rearranged, moving an atom of Bi in Bi by 2.1 Å. The work includes that, and another search could end elsewhere."]}, "run_times": ["structure search with the learned potential PET-MAD and D3 (136 atoms): 339 s on 16 vCPUs (AMD EPYC).", "r²SCAN+rVV10 potentials and edges of a bulk crystal in our DFT code (2 atoms): 4 s on 16 vCPUs (AMD EPYC).", "HSE06 band edges of a bulk crystal in our DFT code (2 atoms): 8 s on 16 vCPUs (Intel Xeon).", "r²SCAN+rVV10 relaxation of a slab in our DFT code, 3 runs (24 to 136 atoms): 33 to 354 s each on 16 vCPUs (AMD EPYC).", "r²SCAN+rVV10 single point of a slab in our DFT code, 3 runs (24 to 136 atoms): 31 to 403 s each on 16 vCPUs (AMD EPYC, Intel Xeon)."]}